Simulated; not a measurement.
{"property": "cleavage", "host": "MoTe2", "host_structure": "2H", "plane": "(0 0 0 1)", "series": ["The cleavage of 2H-MoTe2", "The cleavage of 2H crystals on (0 0 0 1)"], "definition": "The work of separation is the energy to part the crystal at a cut, per unit area, and so is the sum of the two new faces' energies. The rigid one moves the two sides apart with no atom relaxed, and the traction is its slope with the opening. The cut is the one with the lowest relaxed work that was found in the plane's own cell, and the lowest work also counts any wider cell that was searched. Griffith's toughness is the stress intensity at which a sharp mode-I crack on this plane releases the lowest work, by anisotropic elasticity in plane strain. It is given as a range over the directions of the crack's front. It leaves out lattice trapping and plastic flow, so a ductile metal's real toughness is far higher. The z axis is the plane's normal, so a slab's upper face is (0 0 0 1).", "method": "r²SCAN+rVV10 in VASP 6.6.1 (a patched build), on 12 atoms that are 28.4 Å thick, in a cell of 3.55 × 3.55 Å at 60°, with about 12.5 Å of vacuum once they're apart. The learned potential PET-MAD ranked 2 cuts of the plane's own cell, and searched the lowest for other forms, in 34 relaxations from shakes and bursts of heat. It searched 1 doubled cell and the 2×2 one likewise, for reconstructions and stepped cuts, in 758 more. r²SCAN+rVV10 then relaxed the starts that are listed, and every value and structure here is DFT's. No atom was added or removed, and a reconstruction of a longer period would be missed. Proposed forms in which a layer peels off were left out, since in a metastable crystal they begin another phase. So were clean faces on which the search's heat or hard shakes had put an atom on another element's site, or sunk one metal below another, which takes diffusion. The slab's middle, with 4 of its atoms, was held as in the crystal. The rest was relaxed on 48 k-points, and the energy is on 108 k-points, with Gaussian smearing of 0.1 eV and, where its faces differ, a dipole correction. A relaxation had that only if the slab has a gap and its two vacuum levels differ by over 1 eV. The closed cell has the same points in the plane, and its cut was opened by lengthening its third vector. All values are from plane waves to 600 eV and the PAW datasets Mo_sv_GW and Te (but Te_sv_GW in rev-vdW-DF2 and Te_sv_GW in optB88-vdW). Stresses were corrected for the basis's Pulay stress. The clean cells were run without spin. rev-vdW-DF2 and optB88-vdW repeated the key energies, and the traction at r²SCAN+rVV10's peak, as single points on its structures, strained to their own lattices. The other functionals had the starting moments of r²SCAN+rVV10's magnetic states, and tried no others. Bader's charges are from critic2. Neighbours are listed out to 3.32 Å, or to 1.22 times the nearest one's distance if that is more, and gaps are those on the k-mesh. There is no spin–orbit coupling, zero-point motion or temperature.", "known_errors": "On the cases calculated so far, the main method missed its check against published measurements, most of them taken from abstracts or at second hand: Griffith's toughness was off by 31% (0.18 MPa√m) at the median of 37 measured planes of brittle crystals, and too low in 25, and the order was right in 92% of the pairs whose measurements differ by over 30%. The plane of lowest toughness was one that is seen to cleave most readily in 36 of 47 crystals. In a sample of planes, a finer k-mesh or a thicker slab moved the work by under 1%, but by 3% where a face reconstructs deeply. Single points in a second code, our DFT code, on the same structures gave most works within 2%, and all within about 4%. With dispersion a slab still attracts its images: twice the vacuum raised such functionals' works by up to 0.013 J/m², which is 3% of a layered crystal's. A harder search of the wider cells was then added wherever a wider form competes, except in metallic elements, but such a plane may have a still lower one. The traction is that of the cut of the lowest rigid work, and on the learned potential another cut's peak is over 10% lower in 4% of planes. ", "rigid_work_of_separation_J_per_m2": {"r2SCAN+rVV10": 0.375, "rev-vdW-DF2": 0.336, "optB88-vdW": 0.362}, "relaxed_work_of_separation_J_per_m2": {"r2SCAN+rVV10": 0.375, "rev-vdW-DF2": 0.336, "optB88-vdW": 0.362}, "agreement_on_the_lowest_work": "The methods span 0.039 J/m², or 11% of their mean size.", "peak_traction_GPa": {"r2SCAN+rVV10": 1.6, "rev-vdW-DF2": 1.42, "optB88-vdW": 1.42}, "agreement_on_the_traction": "The methods span 0.18 GPa, or 12% of their mean size.", "opening_at_the_peak_r2SCAN+rVV10_ang": 0.74, "Griffith_toughness_r2SCAN+rVV10_MPa_sqrt_m": [0.131, 0.132], "stiffness_along_the_normal_r2SCAN+rVV10_GPa": 43, "cut": {"bonds_broken_in_the_cell": "none", "outermost_atoms": "1 Te on both faces", "gap_between_its_atomic_planes_ang": 3.52}, "perfect_crystal_r2SCAN+rVV10": {"space_group": "P6_3/mmc (194)", "conventional_cell_to_which_the_indices_refer": {"a_ang": 3.546, "c_ang": 14.214, "gamma": 120.0}, "gap_eV": 0.89, "atoms": [{"element": "Te", "neighbours_ang": "3 Mo at 2.723", "bader_charge_e": -0.32}, {"element": "Mo", "neighbours_ang": "6 Te at 2.723", "bader_charge_e": 0.64}]}, "rigid_opening_r2SCAN+rVV10": {"columns": ["opening_ang", "energy_J_per_m2", "traction_GPa", "gap_eV"], "rows": ["0 | 0.0 | -0.02 | 0.94", "0.15 | 0.006 | 0.74 | 0.96", "0.3 | 0.02 | 1.19 | 0.97", "0.45 | 0.04 | 1.46 | 0.98", "0.6 | 0.062 | 1.57 | 0.99", "0.74 | 0.084 | 1.6 | 0.99", "0.8 | 0.094 | 1.59 | 1.0", "1.05 | 0.132 | 1.5 | 1.0", "1.4 | 0.18 | 1.27 | 1.01", "1.9 | 0.233 | 0.89 | 1.02", "2.6 | 0.282 | 0.54 | 1.02", "3.6 | 0.321 | 0.29 | 1.02", "apart | 0.375 | – | 1.03"]}, "starts_on_the_coarser_mesh_r2SCAN+rVV10": [{"start": "the rigid cut", "work_J_per_m2": 0.37, "ended": "as the one given"}, {"start": "a shake of the best", "work_J_per_m2": 0.38}, {"start": "the potential's lowest", "cells": 2, "work_J_per_m2": 0.37}], "relaxed_slab_r2SCAN+rVV10": {"slab_gap_eV": 1.03, "ionisation_energy_of_the_highest_filled_level_which_may_be_a_surface_state_eV": 4.97, "outermost_atoms_of_either_face": [{"element": "Te", "depth_ang": 0.0, "moved_outwards_ang": 0.01, "moved_sideways_ang": 0.0, "neighbours_ang": "3 Mo at 2.722", "bader_charge_e": -0.32}, {"element": "Mo", "depth_ang": 1.79, "moved_outwards_ang": 0.01, "moved_sideways_ang": 0.0, "neighbours_ang": "6 Te at 2.723", "bader_charge_e": 0.64}], "structure": {"cell_ang": [[3.546, 0.0, 0.0], [1.773, 3.071, 0.0], [0.0, 0.0, 37.4]], "atoms_ang": ["Te -1.773 1.024 6.245", "Mo -1.773 -1.024 8.039", "Te -1.773 1.024 9.835", "Te -1.773 -1.024 13.357", "Mo -1.773 1.024 15.153", "Te -1.773 -1.024 16.948", "Te -1.773 1.024 20.464", "Mo -1.773 -1.024 22.260", "Te -1.773 1.024 24.056", "Te -1.773 -1.024 27.578", "Mo -1.773 1.024 29.374", "Te -1.773 -1.024 31.168"]}}, "run_times": ["r²SCAN+rVV10 relaxation of the crystal, in VASP (6 atoms): 598 s on 16 vCPUs (AMD EPYC).", "a search of cuts and their faces on the learned potential PET-MAD (12 atoms): 70 s on 16 vCPUs (Intel Xeon).", "r²SCAN+rVV10 relaxation of a slab, in VASP, 3 runs (12 to 24 atoms): 211 to 1,079 s each on 16 vCPUs (AMD EPYC, Intel Xeon).", "r²SCAN+rVV10 relaxation of a slab, from a shake, in VASP (12 atoms): 679 s on 16 vCPUs (AMD EPYC).", "r²SCAN+rVV10 single point of the closed cell, in VASP (12 atoms): 121 s on 16 vCPUs (AMD EPYC).", "r²SCAN+rVV10 single point of a slab, in VASP, 2 runs (12 atoms): 298 to 411 s each on 16 vCPUs (AMD EPYC).", "r²SCAN+rVV10 single point of a partly opened cut, in VASP, 11 runs (12 atoms): 96 to 217 s each on 16 vCPUs (AMD EPYC, Intel Xeon).", "rev-vdW-DF2 relaxation of the crystal, in VASP (6 atoms): 544 s on 16 vCPUs (AMD EPYC).", "rev-vdW-DF2 single point of the closed cell, in VASP (12 atoms): 208 s on 16 vCPUs (AMD EPYC).", "rev-vdW-DF2 single point of a slab, in VASP, 2 runs (12 atoms): 251 to 262 s each on 16 vCPUs (AMD EPYC).", "rev-vdW-DF2 single point of a partly opened cut, in VASP (12 atoms): 184 s on 16 vCPUs (AMD EPYC).", "optB88-vdW relaxation of the crystal, in VASP (6 atoms): 1,390 s on 16 vCPUs (AMD EPYC).", "optB88-vdW single point of the closed cell, in VASP (12 atoms): 236 s on 16 vCPUs (AMD EPYC).", "optB88-vdW single point of a slab, in VASP, 2 runs (12 atoms): 347 to 477 s each on 16 vCPUs (AMD EPYC).", "optB88-vdW single point of a partly opened cut, in VASP (12 atoms): 240 s on 16 vCPUs (AMD EPYC).", "a search of faces in a wider cell on the learned potential PET-MAD, 2 runs (24 to 48 atoms): 478 to 1,455 s each on 16 vCPUs (AMD EPYC, Intel Xeon).", "r²SCAN+rVV10 phonons and stiffness of the unstrained crystal, in VASP (24 atoms): 2,445 s on 32 vCPUs (AMD EPYC)."]}